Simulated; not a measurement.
{"reaction": "MoH2Cp2 + SiF(OSiH3)3 → MoH2CpF + Si(OSiH3)3(cyclo[CHCHCHCHCH])", "site": "SiF(OSiH3)3 stands for a fluoride. The surface is silica.", "what": "Exchange. It breaks Mo–C and Si–F, and makes Mo–F and Si–C.", "abbreviations": {"Cp": "cyclopentadienyl, C5H5"}, "about": "In area-selective deposition, unwanted growth often starts at a few sites or flaws of the surface that should stay bare. This is one first reaction at such a site, of a precursor, a fragment of one, an inhibitor, a co-reactant or a by-product. The second reactant is a small molecule that stands for one site of a surface, and its other groups only cap the bonds that would go on into the solid. It's free in the gas, so it lacks the solid's stiffness, crowding and neighbouring sites, and a cap that bends round and binds can set a value or a trend. Each molecule is taken as a monomer, though some dimerise, as many of Al's do. The entropies and rates are those of two free molecules, so they don't give a chance of sticking to a surface. The reaction was listed by rule, so the same pair may react faster in another way, and its molecules may never have been made. A complex may be held by a cap, and needn't be the lowest. Formulas show which atoms were joined at the start, and no multiple bonds.", "method": {"program": "PySCF 2.15.1, in Gaussian basis sets with density fitting. Elements beyond Kr have scalar-relativistic core potentials, and lighter ones no relativity.", "search": "The learned potential OrbMol-v2 searched each molecule's shapes, conformers and spins. It sought the path from random guesses with the bonds half made, and by drawing the free molecules together, and followed each saddle down on both sides. Isomers of one complex are taken to interconvert freely.", "structures": "The lowest few forms of each molecule and the lowest path's saddles were relaxed in ωB97X-D3(BJ), in def2-TZVP with def2-SVP on C and H. So were that path's intermediates, and the reactants' complex and the deepest one where the potential binds them by over 34 kJ/mol, in one whole spin. That functional also gave the harmonic vibrations (by finite differences), the dipoles, the Mayer bond orders and the Hirshfeld charges, whose free atoms are spherical, spin-restricted Hartree–Fock ones.", "energies": "Single points on those structures in def2-TZVPD, with no counterpoise correction. ωB97M-V is the main method, and each molecule has the spin that is lowest in it. Open shells are unrestricted, and so is a singlet saddle, pair's complex or molecule with a partly filled d shell, where ωB97X-D3(BJ) finds that lower. Those states were tested for stability only in that functional, from which the others start. The d⁰ molecules of Cr, Ru and Os were tested too, unless a doubt says otherwise, but are taken as open shells only where all four functionals prefer that by 8 kJ/mol or more, since exact exchange favours it. Other singlet molecules are restricted and untested. r²SCAN has no exact exchange, and usually puts barriers too low. Spin–orbit coupling is left out, but for the levels of free O, OH and halogen atoms, which are from separate first-order PBE0 runs in our DFT code.", "thermal_terms": "Ideal gases at 1 bar, of rigid rotors with unscaled harmonic vibrations, each in one conformer. The entropy of modes under about 100 cm⁻¹ is damped by Grimme's formula. All the methods share these terms.", "rates": "Transition-state theory from the free reactants over each saddle, with Eckart's tunnelling. That is in series with their meeting, as hard spheres 5 Å across, and with the products' parting, by detailed balance with such a meeting (or for a single product, with its falling apart at kT/h). They're forward rates, in the limit of high pressure, with any complex in a steady state. An error of 10 kJ/mol changes one eightfold at 300 °C. The shared entropies' error can be tenfold too, and isn't in the spread."}, "known_errors": ["Against measurements on small molecules, ωB97M-V missed three of our five marks. Its reaction enthalpies are off by 7 kJ/mol on average (8%) in 27 cases with no transition metal, which passed, and by 20 (24%) in 14 with one, which missed. Its 16 rates of abstraction are off threefold on average, which passed. Its 12 other rates are off twentyfold, and their changes between like cases by 106%, which missed. The worst are its only two of transition metals: Ti(NMe2)4 with NH3 is ten million times too slow, for no known reason, and Fe(CO)4 with H2, which changes spin, 20,000 times too fast. Its 20 activation energies are off by 7 kJ/mol (42%), which missed. In that order CCSD(T), which lacks that Ti case, is off by 6%, 16%, elevenfold, eightfold and 21%. Four more cases have no calculated rate. Nearly all the rates are of silanes and germanes, and none is of Mo, W, Ru, Rh or Ir, nor of an exchange between centres, a silylation, an addition to an oxo or a transfer of O.", "In 47 random cases with a rate, most of them small, a separate search from other random starts gave one over ten times higher in 1 (2%), by 300,000 times, and over ten times lower in 2.", "DFT refines only the potential's lowest saddle for a stage, unless that fails. ", "No site's model was checked against a measurement on a surface. So a small difference between two sites may be chance."], "molecules": {"MoH2Cp2": {"spin": "singlet", "reacting_bonds": ["Mo–C 2.22 Å, order 0.54; summed over that group's 5 donor atoms, 2.41"], "charges_e": ["Mo +0.35"], "dipole_D": 1.38, "symmetry_number": 2}, "SiF(OSiH3)3": {"spin": "singlet", "reacting_bonds": ["Si–F 1.58 Å, order 1.22"], "charges_e": ["Si +0.63"], "dipole_D": 2.32, "symmetry_number": 3}, "MoH2CpF": {"spin": "singlet", "reacting_bonds": ["Mo–F 1.85 Å, order 0.85"], "charges_e": ["Mo +0.50"], "dipole_D": 3.53, "symmetry_number": 1}, "Si(OSiH3)3(cyclo[CHCHCHCHCH])": {"spin": "singlet", "reacting_bonds": ["Si–C 1.87 Å, order 0.98"], "charges_e": ["Si +0.56"], "dipole_D": 0.71, "symmetry_number": 1}}, "reaction_enthalpy_at_298_K_kJ_mol": {"ωB97M-V": 250.0, "PW6B95-D3(BJ)": 258.1, "PBE0-D3(BJ)": 249.1, "r²SCAN-D4": 239.6, "range": "18.5 kJ/mol, 7% of their mean size", "signs": "agree"}, "of_which_zero_point_kJ_mol": -6.0, "reaction_entropy_at_298_K_J_mol_K": 25.0, "ωB97M-V_reaction_free_energy_at_1_bar_kJ_mol": {"100 °C": 240.5, "200 °C": 237.7, "300 °C": 234.7, "400 °C": 231.7}, "paths": [{"whole_spin": "singlet", "tries": 248, "path": "The lowest found. A lower one may exist.", "stages": [{"saddle_between": "the reactants' complex and the products' complex, by descents on the potential, whose saddle is like this one", "imaginary_mode_cm-1": "127i", "enthalpy_over_the_free_reactants_at_298_K_kJ_mol": {"ωB97M-V": 197.5, "PW6B95-D3(BJ)": 187.7, "PBE0-D3(BJ)": 190.8, "r²SCAN-D4": 180.9, "range": "16.6 kJ/mol, 9% of their mean size", "signs": "agree"}, "of_which_zero_point_kJ_mol": 5.4, "entropy_at_298_K_J_mol_K": -228.4, "parting": ["Mo–C 2.19 Å, order 0.72; summed over that group's 5 donor atoms, 2.51", "Si–F 1.80 Å, order 0.63"], "forming": ["Mo–F 2.55 Å, order 0.16", "Si–C 1.97 Å, order 0.81"], "charge_on_the_first_reactants_atoms_e": 0.49, "structure_Å": "Mo 0.00 0.00 0.00; C 1.63 -1.51 -0.52; H 2.67 -1.21 -0.62; C 0.69 -1.61 -1.58; H 0.87 -1.34 -2.61; C -0.55 -2.01 -1.03; H -1.48 -2.15 -1.59; C -0.37 -2.21 0.37; H -1.12 -2.60 1.06; C 0.98 -1.91 0.69; H 1.44 -2.01 1.68; C 1.54 1.50 0.45; H 2.56 1.43 0.07; C 1.10 1.01 1.70; H 1.68 0.44 2.42; C -0.27 1.37 1.87; H -0.89 1.11 2.72; C -0.68 2.06 0.71; H -1.68 2.46 0.55; C 0.51 2.43 -0.13; H 0.78 3.50 -0.03; H -1.53 0.25 -0.65; H -1.16 -0.38 1.09; F 0.94 0.96 -2.17; Si 0.13 2.56 -2.06; O -0.79 3.94 -1.70; Si -2.07 4.53 -2.52; H -3.30 3.72 -2.29; H -2.34 5.90 -2.00; H -1.84 4.63 -3.98; O 1.40 3.29 -2.84; Si 2.84 2.71 -3.34; H 3.62 2.14 -2.20; H 3.62 3.84 -3.90; H 2.71 1.67 -4.39; O -1.06 1.95 -3.06; Si -1.12 0.74 -4.15; H -2.26 1.02 -5.07; H -1.38 -0.58 -3.51; H 0.12 0.63 -4.95"}], "lowest_complexes_found": [{"what": "the reactants' complex", "enthalpy_over_the_free_reactants_at_298_K_kJ_mol": {"ωB97M-V": -36.5, "PW6B95-D3(BJ)": -39.4, "PBE0-D3(BJ)": -33.7, "r²SCAN-D4": -30.2, "range": "9.2 kJ/mol, 26% of their mean size", "signs": "agree"}, "entropy_at_298_K_J_mol_K": -180.5, "parting": ["Mo–C 2.23 Å, order 0.55; summed over that group's 5 donor atoms, 2.47", "Si–F 1.59 Å, order 1.15"], "forming": ["Mo–F 4.25 Å, order 0.00", "Si–C 3.91 Å, order 0.00"], "charge_on_the_first_reactants_atoms_e": 0.07}]}], "rates": {"°C": [100, 200, 300, 400], "log10_rate_constant_cm3_per_molecule_and_s": {"ωB97M-V": [-45.9, -39.8, -35.8, -33.0], "PW6B95-D3(BJ)": [-44.8, -38.8, -34.9, -32.2], "PBE0-D3(BJ)": [-45.0, -39.1, -35.2, -32.5], "r²SCAN-D4": [-43.6, -38.0, -34.3, -31.7], "range": [2.3, 1.8, 1.5, 1.3]}, "ωB97M-V_log10_chance_per_collision": [-36.3, -30.2, -26.3, -23.4], "ωB97M-V_limited_at_300_°C_by": "a saddle", "ωB97M-V_tunnelling_factor_at_the_highest_saddle": [1.0, 1.0, 1.0, 1.0]}, "run_times": ["search over shapes, conformers and spins, with the learned potential OrbMol-v2, 3 runs (14 to 23 atoms): 45 to 127 s each on 4 vCPUs (AMD EPYC, Intel Xeon).", "ωB97X-D3(BJ) relaxations and vibrations, and single points in four functionals, in PySCF, 2 runs (14 to 23 atoms): 771 to 2,501 s each on 8 vCPUs (AMD EPYC, Intel Xeon).", "ωB97X-D3(BJ) relaxations and vibrations, and single points in four functionals, in PySCF, 2 runs (17 to 26 atoms): 857 to 2,479 s each on 16 vCPUs (AMD EPYC).", "search over shapes, conformers and spins, with the learned potential OrbMol-v2 (26 atoms): 172 s on 16 vCPUs (AMD EPYC).", "search for a reaction's path, with the learned potential OrbMol-v2, 2 runs (40 atoms): 5,171 to 5,591 s each on 16 vCPUs (AMD EPYC).", "ωB97X-D3(BJ) saddle search and vibrations, and single points in four functionals, in PySCF (40 atoms): 12,155 s on 32 vCPUs (AMD EPYC).", "ωB97X-D3(BJ) relaxation of a complex, its vibrations, and single points in four functionals, in PySCF (40 atoms): 15,744 s on 32 vCPUs (AMD EPYC)."]}